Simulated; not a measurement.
{"title": "Diffusion of Rh through ordered TiTaN₂, as an interstitial", "series": ["Guests in ordered TiTaN₂, between the sites", "Rh in conducting nitrides, between the sites"], "method": "Plane-wave PAW DFT in our DFT code, in a neutral periodic cell of the ideal crystal, of fixed size, at 0 K, with no zero-point energy or spin–orbit coupling. The learned potential PET-OMat-S 1.0 proposed starting structures, and gives none of the values. r²SCAN relaxed them with quicker settings: a 2×2×2 k-mesh, a smearing of 0.2 eV, coarser grids, larger cores for a host's late metals, and plane waves that fade out around 390 eV. r²SCAN's energies are single points at those structures, on a 6×6×6 mesh (interpolated from a coarser one) with that cutoff at 510 eV and a search for lower electronic and magnetic states, and are extrapolated from a smearing of 0.1 eV to none. PBEsol, RPBE and optB86b-vdW gave single points on the coarse mesh, with spin only where r²SCAN has moments and with those structures stretched to each one's own lattice, and take r²SCAN's correction for the mesh. Tantalum has 13 valence electrons.", "search": "The potential found 11 forms and tried 24 paths between them. r²SCAN then made 14 relaxations, screened the saddles that could matter by single points, and made 2 climbing-image elastic bands, from bent starts. No saddle's vibrations were calculated. The search lets the guest push out a host atom that stays near, but adds no other defect to the ideal crystal. This is diffusion through the perfect lattice, while in a real film grain boundaries are often much faster.", "definitions": "The migration barrier is the highest saddle of the lowest path found on which the guest can travel without end, over the defect's lowest form. The highest saddle over the guest's own element is the solution energy plus the barrier. The guest comes from face-centred cubic Rh. A relaxation volume is by how much the defect would swell the crystal at a fixed shape (which the bulk modulus also assumes), and directions are on the conventional cell's three axes.", "known_errors": "Interstitials' barriers in compounds haven't been checked against measurements. In tests, a final mesh 1.6 times as dense moved 9 barriers by 0.01 eV on average (0.4% of their size, and 0.03 eV at most), and 21 vacancies' formation energies by 0.03 eV on average (1.4% of their size, and 0.13 eV at most). Cells of twice the size moved 14 barriers by 0.09 eV on average (3.0% of their size, and 0.39 eV at most), and 12 vacancies' formation energies by 0.07 eV on average (2.3% of their size, and 0.29 eV at most). VASP in our DFT code's place moved 7 barriers by 0.01 eV on average (0.3% of their size, and 0.02 eV at most), and 4 vacancies' formation energies by 0.01 eV on average (0.3% of their size, and 0.02 eV at most). The search can miss a lower path or form. Of 53 routes that a test searched again, twice as hard and with other potentials, 4 ended with a saddle or a resting form over 0.1 eV lower, and 2 with one that much higher, by up to 23% of the barrier. ", "host": {"name": "ordered TiTaN₂", "structure": "rock salt with its two metals in the γ-LiFeO₂ order, as a model of the random alloy", "space_group": "I4_1/amd (141)", "r²SCAN lattice constants, Å": [4.319, 4.319, 8.647], "r²SCAN bulk modulus, GPa": 322, "supercell": "128 sites, at least 12.22 Å from their images", "formation energy, eV per atom": {"r²SCAN": -1.5, "PBEsol": -1.53, "RPBE": -1.12, "optB86b-vdW": -1.53}, "r²SCAN mean Bader charges, e": {"Ti": 1.74, "Ta": 2.06, "N": -1.9}}, "values": {"migration barrier, eV": {"r²SCAN": 1.01, "PBEsol": 0.79, "RPBE": 0.84, "optB86b-vdW": 0.82}, "solution energy, eV": {"r²SCAN": 7.44, "PBEsol": 8.16, "RPBE": 7.35, "optB86b-vdW": 7.86}, "highest saddle over the guest's own element, eV": {"r²SCAN": 8.45, "PBEsol": 8.95, "RPBE": 8.19, "optB86b-vdW": 8.68}, "directions": "That barrier is for travel along [1 0 0] or any equivalent.", "migration barrier in all three dimensions, eV": {"r²SCAN": 1.17, "PBEsol": 0.89, "RPBE": 0.98, "optB86b-vdW": 0.94}, "agreement": "r²SCAN, PBEsol, RPBE and optB86b-vdW put the migration barrier from 0.79 to 1.01 eV, a spread of 22% of r²SCAN's value."}, "rates": {"about": "Each is log₁₀ of a rate in s⁻¹, as ν exp(−E/kT) with that functional's energy. ν is 3.1 THz, the frequency in a sine-shaped well of the limiting hop's r²SCAN height, length and mass. That leaves out the entropy and the number of equivalent hops, which can add two or more decades, and an error of 0.1 eV is 0.75 decades at 400 °C.", "one interstitial's passages over the highest saddle": {"100 °C": {"r²SCAN": -1.1, "PBEsol": 1.8, "RPBE": 1.1, "optB86b-vdW": 1.4}, "400 °C": {"r²SCAN": 4.9, "PBEsol": 6.6, "RPBE": 6.2, "optB86b-vdW": 6.4}, "800 °C": {"r²SCAN": 7.8, "PBEsol": 8.8, "RPBE": 8.5, "optB86b-vdW": 8.6}}}, "the lowest form, in r²SCAN": {"form": "The guest lies off the sites, 1.55 Å from the nearest.", "guest's nearest atoms' distances, Å": {"N": [1.98, 1.98, 2.38, 2.38], "Ti": [2.19, 2.19]}, "guest's Bader charge, e": -0.18, "guest's Bader volume, Å³": 12.8, "guest's moment, μB": 0.0, "relaxation volume, Å³": 24.2, "atoms around the guest (x y z from it, Å)": "N -1.40 -0.32 1.37; N 1.40 -0.32 -1.37; Ti 1.48 -0.63 1.49; Ti -1.48 -0.63 -1.49; N 1.09 1.80 1.11; N -1.09 1.80 -1.11; Ta -1.20 1.95 1.20; Ta 1.20 1.95 -1.21; Ta -1.04 -2.43 0.99; Ta 1.04 -2.43 -0.99; N 1.14 -2.61 1.21; N -1.14 -2.61 -1.22"}, "the highest saddle, in r²SCAN": {"on a hop in which": "the guest moves 2.16 Å", "guest's nearest atoms' distances, Å": {"N": [1.95, 1.96], "Ti": [2.07], "Ta": [2.35]}, "guest's Bader charge, e": -0.22, "guest's Bader volume, Å³": 13.0, "guest's moment, μB": 0.0, "relaxation volume, Å³": 24.3, "atoms around the guest (x y z from it, Å)": "N 0.00 -1.60 -1.13; N 0.00 1.13 1.60; Ti 0.00 1.51 -1.41; Ta 0.00 -1.59 1.73; N -2.15 1.03 -0.93; N 2.15 1.02 -0.93; Ta -2.19 -1.27 -0.79; Ta 2.19 -1.27 -0.79; Ti -2.18 0.85 1.31; Ti 2.18 0.85 1.31; N -2.13 -1.31 1.44; N 2.13 -1.31 1.44; N 0.00 0.91 -3.22; Ti 0.00 -1.28 -3.10; N 0.00 3.33 -0.81"}, "path": {"about": "Energies here are r²SCAN's with the quicker settings, over form A, which is the lowest with the final ones. These hops can be repeated without end, and each round advances the guest by 2.16 Å along [1 0 0] on average.", "forms": {"A": {"energy, eV": 0.0, "form": "The guest lies off the sites, 1.55 Å from the nearest."}}, "hops": [{"from": "A", "to": "A", "in which": "the guest moves 2.16 Å", "top, eV": 0.97}]}, "run_times": ["r²SCAN relaxation of the perfect supercell, in our DFT code (128 atoms): 82 s on 16 vCPUs (AMD EPYC).", "r²SCAN single points at the full cutoff, on the fine mesh with a search for lower electronic states, and on the coarse mesh, in our DFT code (128 atoms): 733 s on 32 vCPUs (AMD EPYC).", "single points in PBEsol, RPBE, optB86b-vdW, in our DFT code (128 atoms): 118 s on 8 vCPUs (AMD EPYC).", "relaxations of a reference crystal or molecule in each functional, in our DFT code, 10 runs (1 to 8 atoms): 5 to 110 s each on 8 vCPUs (AMD EPYC).", "a search for forms and paths with the learned potential PET-OMat-S 1.0, which only proposes structures (129 atoms): 617 s on 8 vCPUs (Intel Xeon).", "a stretch of the search for the lowest path, which is many r²SCAN relaxations and elastic bands, in our DFT code (129 atoms): 130 s on one H100.", "r²SCAN single points at the full cutoff, on the fine mesh with a search for lower electronic states, and on the coarse mesh, in our DFT code, 3 runs (129 atoms): 46 to 59 s each on one H100.", "single points in PBEsol, RPBE, optB86b-vdW, in our DFT code (129 atoms): 20 s on one H100."]}